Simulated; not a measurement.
{"title": "Zr dissolved in Ta₄N₅", "series": ["Guests in Ta₄N₅, between the sites", "Guests in Ta₄N₅, on the Ta site", "Zr in conducting nitrides, between the sites", "Zr in conducting nitrides, on a metal's site"], "method": "Plane-wave PAW DFT in our DFT code, in a neutral periodic cell of the ideal crystal, of fixed size, at 0 K, with no zero-point energy or spin–orbit coupling. The learned potentials PET-MAD-S 1.6 and PET-OMat-S 1.0 proposed starting structures, and give none of the values. r²SCAN relaxed them with quicker settings: a 2×2×2 k-mesh, a smearing of 0.2 eV, coarser grids, larger cores for a host's late metals, and plane waves that fade out around 390 eV. r²SCAN's energies are single points at those structures, on a 5×5×5 mesh (interpolated from a coarser one) with that cutoff at 510 eV and a search for lower electronic and magnetic states, and are extrapolated from a smearing of 0.1 eV to none. PBEsol, RPBE and optB86b-vdW gave single points on the coarse mesh, with spin only where r²SCAN has moments and with those structures stretched to each one's own lattice, and take r²SCAN's correction for the mesh. Tantalum has 13 valence electrons.", "definitions": "A solution energy is that of putting one guest atom in the crystal, and is positive where that costs energy. The guest comes from hexagonal close-packed Zr. A removed host atom goes to a reservoir at either of two limits. Each is where the host meets that pure element (body-centred cubic Ta; N₂ gas) or, if that comes first, where the other element's vacancies cost nothing. Each method has its own limits, which are named as in r²SCAN. These are outer bounds, which ignore antisites, the host's other compounds and any that the guest would form. A relaxation volume is by how much the defect would swell the crystal at a fixed shape (which the bulk modulus also assumes), from the cell's pressure. The strain energy is roughly what that swelling would take off the solution energy, and hasn't been taken off. A route's highest saddle includes the making of any vacancy, and so is its activation energy in equilibrium, along its easiest direction. Routes and sites that aren't listed aren't compared, and may be lower.", "known_errors": "These solution energies haven't been checked against measurements. Interstitials' barriers in compounds haven't been checked against measurements. In tests, a final mesh 1.6 times as dense moved 9 solution energies by 0.03 eV on average (0.9% of their size, and 0.06 eV at most). Cells of twice the size moved 15 solution energies by 0.05 eV on average (1.4% of their size, and 0.19 eV at most). VASP in our DFT code's place moved 9 solution energies by 0.01 eV on average (0.3% of their size, and 0.03 eV at most).", "host": {"name": "Ta₄N₅", "structure": "rock salt with ordered vacancies on a fifth of the metal sites", "space_group": "I4/m (87)", "r²SCAN lattice constants, Å": [6.864, 6.864, 4.267], "r²SCAN bulk modulus, GPa": 311, "supercell": "135 sites, at least 12.6 Å from their images", "formation energy, eV per atom": {"r²SCAN": -1.26, "PBEsol": -1.26, "RPBE": -0.89, "optB86b-vdW": -1.26}, "r²SCAN mean Bader charges, e": {"Ta": 2.19, "N": -1.75}, "r²SCAN chemical potentials, in eV from the pure elements'": {"Ta-rich": {"Ta": 0.0, "N": -2.27}, "N-rich (where Ta vacancies cost nothing)": {"Ta": -1.96, "N": -0.7}}}, "sites": {"on the Ta site": {"solution energy, eV": {"against pure Ta": {"r²SCAN": -1.33, "PBEsol": -1.09, "RPBE": -1.2, "optB86b-vdW": -1.19}, "Ta-rich": {"r²SCAN": -1.33, "PBEsol": -1.09, "RPBE": -1.2, "optB86b-vdW": -1.19}, "N-rich (where Ta vacancies cost nothing)": {"r²SCAN": -3.29, "PBEsol": -3.92, "RPBE": -2.97, "optB86b-vdW": -3.74}}, "agreement": "r²SCAN, PBEsol, RPBE and optB86b-vdW put its value against pure Ta from -1.33 to -1.09 eV, a spread of 18% of r²SCAN's value.", "in r²SCAN": {"guest's nearest atoms' distances, Å": {"N": [2.15, 2.17, 2.17, 2.21, 2.23, 2.26]}, "guest's Bader charge, e": 2.14, "guest's Bader volume, Å³": 10.3, "guest's moment, μB": 0.0, "relaxation volume, Å³": 3.7, "those distances in the perfect crystal, Å": {"N": [2.07, 2.14, 2.14, 2.17, 2.2, 2.21]}, "guest's distance from the site, Å": 0.06, "largest move of a host atom, Å": 0.09, "strain energy of the fixed cell, eV": 0.01, "atoms around the guest (x y z from it, Å)": "N 0.73 2.02 0.00; N 0.09 -0.15 -2.17; N 0.09 -0.15 2.17; N -2.08 0.73 0.00; N -0.58 -2.15 0.00; N 2.11 -0.81 0.00; Ta 2.65 1.32 0.00; Ta -1.18 2.75 0.00; Ta -2.00 0.51 -2.18; Ta -2.00 0.51 2.18; Ta 2.23 -0.72 2.10; Ta 2.23 -0.72 -2.10; Ta -0.76 -2.17 -2.18; Ta -0.76 -2.17 2.18; Ta 1.47 -2.91 0.00"}}, "added, as an interstitial": {"solution energy, eV": {"r²SCAN": -0.72, "PBEsol": -1.0, "RPBE": -0.38, "optB86b-vdW": -0.91}, "agreement": "r²SCAN, PBEsol, RPBE and optB86b-vdW put it from -1.00 to -0.38 eV, a spread of 86% of r²SCAN's value.", "in r²SCAN": {"form": "The guest is on a site of Ta, 0.07 Å from its centre. An atom of Ta (4.4 Å from the guest) lies off the sites, 2.14 Å from an atom of N.", "guest's nearest atoms' distances, Å": {"N": [2.17, 2.17, 2.18, 2.2, 2.21, 2.26]}, "guest's Bader charge, e": 2.17, "guest's Bader volume, Å³": 10.3, "guest's moment, μB": 0.0, "relaxation volume, Å³": 11.0, "atoms around the guest (x y z from it, Å)": "N 0.07 -0.14 -2.17; N 0.68 2.06 0.01; N 0.07 -0.13 2.17; N -2.07 0.74 0.02; N -0.63 -2.12 -0.02; N 2.11 -0.80 0.02; Ta 2.60 1.44 0.01; Ta -1.99 0.52 2.20; Ta -2.04 0.52 -2.17; Ta -1.23 2.78 0.02; Ta -0.77 -2.17 2.15; Ta -0.76 -2.17 -2.19; Ta 2.21 -0.67 -2.18; Ta 2.18 -0.66 2.23; Ta 1.35 -3.00 0.03", "strain energy of the fixed cell, eV": 0.08}}}, "compared": {"Ta-rich": {"lowest of these sites": {"r²SCAN": "Ta site", "PBEsol": "Ta site", "RPBE": "Ta site", "optB86b-vdW": "Ta site"}, "each route's highest saddle over the guest on its lowest site, eV": {"as an interstitial": {"r²SCAN": 5.98, "PBEsol": 5.89, "RPBE": 5.97, "optB86b-vdW": 5.81}}}, "N-rich (where Ta vacancies cost nothing)": {"lowest of these sites": {"r²SCAN": "Ta site", "PBEsol": "Ta site", "RPBE": "Ta site", "optB86b-vdW": "Ta site"}, "each route's highest saddle over the guest on its lowest site, eV": {"as an interstitial": {"r²SCAN": 7.94, "PBEsol": 8.72, "RPBE": 7.74, "optB86b-vdW": 8.37}}}}, "run_times": ["r²SCAN relaxation of the perfect supercell, in our DFT code (135 atoms): 188 s on 16 vCPUs (AMD EPYC).", "r²SCAN single points at the full cutoff, on the fine mesh with a search for lower electronic states, and on the coarse mesh, in our DFT code (135 atoms): 647 s on 16 vCPUs (AMD EPYC).", "single points in PBEsol, RPBE, optB86b-vdW, in our DFT code (135 atoms): 196 s on 8 vCPUs (AMD EPYC).", "relaxations of a reference crystal or molecule in each functional, in our DFT code, 8 runs (1 to 9 atoms): 5 to 170 s each on 8 vCPUs (AMD EPYC).", "a search for single sites' forms with the learned potential PET-MAD-S 1.6, which only proposes structures (135 atoms): 119 s on 4 vCPUs (AMD EPYC).", "r²SCAN relaxations of one site, in our DFT code (135 atoms): 270 s on 8 vCPUs (AMD EPYC 9755).", "r²SCAN single points at the full cutoff, on the fine mesh with a search for lower electronic states, and on the coarse mesh, in our DFT code, 7 runs (135 to 136 atoms): 33 to 60 s each on one H100.", "single points in PBEsol, RPBE, optB86b-vdW, in our DFT code, 2 runs (135 to 136 atoms): 11 to 38 s each on one H100.", "a search for forms and paths with the learned potential PET-MAD-S 1.6, which only proposes structures, 2 runs (136 atoms): 3,957 to 5,733 s each on 8 vCPUs (AMD EPYC, Intel Xeon).", "a stretch of the search for the lowest path, which is many r²SCAN relaxations and elastic bands, in our DFT code, 3 runs (136 atoms): 274 to 466 s each on one H100.", "a search for forms and paths with the learned potential PET-OMat-S 1.0, which only proposes structures (136 atoms): 1,384 s on 8 vCPUs (AMD EPYC)."]}